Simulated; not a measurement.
{"formula": "Li2P3", "space_group": "C2/m", "property": "Bader charges", "method": {"name": "r²SCAN, with Bader's analysis of the density", "program": "our DFT code", "known_error": "In our tests on over 100 crystals, our DFT code's and VASP's mean charges of an element differed by 0.01 e in the median, and by about 0.3 e at most, in perchlorates, where our DFT code's match a calculation with all the electrons."}, "notes": ["Sites are numbered by element in the order of the structure's list, and are given only where an element's atoms differ by 0.05 e or more.", "A Bader charge is not an oxidation state: in a salt it's usually smaller, and in an alloy it also counts how the atoms share the space.", "Our own script averages the atoms' charges, and gives any maximum of the density on a bond between two like atoms of a non-metal or metalloid to those atoms."], "values": {"mean_charges_e": {"Li": 0.87, "P": -0.58}, "charges_of_unlike_sites_e": {"P1": -0.3, "P2": -0.72}, "mean_basin_volumes_Å3": {"Li": 3.8, "P": 26.3}}, "structure": {"cell": {"a": 5.937, "b": 14.093, "c": 4.523, "beta": 113.98}, "sites": [["Li", "4g", 0, 0.0922, 0], ["Li", "4h", 0, 0.2579, 0.5], ["P", "4i", 0.315, 0, 0.5091], ["P", "8j", 0.1761, 0.3712, 0.2125]], "relaxed_in": "r²SCAN", "starting_structure": "a guess, made by putting other elements into another crystal's structure, and relaxing or resizing it with learned potentials"}, "ground_state": {"method": "r²SCAN", "program": "our DFT code", "energy_above_hull_meV_per_atom": 8, "magnetic_order": "none"}, "notes_on_the_results": {"notes": ["The remaining notes are on the crystal's structure and ground state.", "At its size, the gap in r²SCAN is typically 20 to 40% too narrow, by our tests, and can be under half the real one."]}, "run_times": {"this_property": ["Our DFT code, r²SCAN single point with Bader charges (10 atoms, 256 k-points): 26 s on 4 vCPUs (Intel Xeon)."]}}